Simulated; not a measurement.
{"formula": "LaIrPtAl2", "space_group": "P4/nmm", "property": "orbital make-up of the electronic states", "method": {"name": "r²SCAN, with Löwdin's projections of the states", "program": "our DFT code", "known_error": "In our tests on 61 crystals, our DFT code and VASP agreed within 0.05 eV on a centre and 1 point on a share nine times in ten, but another choice of orbitals often changes a share by 10 to 60% of itself, and typically moves a centre by 0.1 eV, or by 0.3 for an early metal's d and 0.7 for a metal's p."}, "notes": ["Our DFT code projects the states on free atoms' orbitals, made orthogonal by Löwdin's method, and our own script averages over energy, so counts and shares are approximate.", "A shell's centre is the mean energy of the middle 80% of its filled states, over all its element's atoms, and its marks are the means around their 10% and 90% points. Its count includes its share of the bonds, so a formally empty shell has one too.", "Energies are from the Fermi level, and states are counted down to −12 eV, or −17 for La 5d and Al 3p. A shell may have gaps between its marks, so its centre is a mean and needn't be a level. Weight in a distant band can pull a mark far out, and the centre too.", "Densities of states are of both spins, and are converged to about 5%, except beside narrow peaks and in dips. Those at the Fermi level are averaged over about 0.1 eV, so beside a steep edge they take in its tail.", "The rest of the states lies in shells that aren't named, such as most elements' outer s, or in no orbital, as between the atoms. Most metals' empty p shells aren't projected on, so their neighbours' counts and shares take in part of that weight.", "The d shell of La is wide enough to take in part of the neighbours' states, so its weight in the filled states and at the Fermi level can be too high.", "The f shell of La is empty in the free atom, so its count is mixed in from other states, and its weight in the filled states and at the Fermi level depends much on the projection.", "These states are calculated without spin–orbit coupling, which would split Ir 5d and Pt 5d."], "structure": {"origin_choice": 2, "cell": {"a": 4.34, "c": 10.171}, "sites": [["La", "2c", 0.25, 0.25, 0.2383], ["Ir", "2a", 0.75, 0.25, 0], ["Pt", "2c", 0.25, 0.25, 0.6318], ["Al", "2b", 0.75, 0.25, 0.5], ["Al", "2c", 0.25, 0.25, 0.8817]], "relaxed_in": "r²SCAN", "starting_structure": "a guess, made by putting other elements into another crystal's structure, and relaxing or resizing it with learned potentials"}, "values": {"filled_shells": {"La 5d": {"electrons_per_atom": 2.1, "centre_eV": -2.88, "lower_mark_eV": -6.5, "upper_mark_eV": -0.3}, "La 4f": {"electrons_per_atom": 0.2, "centre_eV": -2.2, "lower_mark_eV": -4.7, "upper_mark_eV": -0.2}, "Ir 5d": {"electrons_per_atom": 8.1, "centre_eV": -2.96, "lower_mark_eV": -4.9, "upper_mark_eV": -1.6}, "Pt 5d": {"electrons_per_atom": 9.0, "centre_eV": -3.82, "lower_mark_eV": -5.1, "upper_mark_eV": -2.6}, "Al 3p": {"electrons_per_atom": 2.1, "centre_eV": -3.37, "lower_mark_eV": -6.8, "upper_mark_eV": -0.5}}, "states_at_the_fermi_level_per_eV_per_atom": 0.55, "mean_states_per_eV_per_atom_in_ranges_from_the_fermi_level": {"−1.5 to 0 eV": 0.43, "−0.3 to 0 eV": 0.49, "0 to 0.3 eV": 0.57, "0 to 1.5 eV": 0.51}, "shares_at_the_fermi_level_percent": {"Al 3p": 38, "La 5d": 31, "Pt 5d": 9, "Ir 5d": 8, "La 4f": 3, "the rest": 12}, "states_at_the_fermi_level_per_eV_per_atom_of_its_element": {"La 5d": 0.84, "La 4f": 0.087, "Ir 5d": 0.21, "Pt 5d": 0.25, "Al 3p": 0.52}}, "ground_state": {"method": "r²SCAN", "program": "our DFT code", "energy_above_hull_meV_per_atom": 0, "magnetic_order": "none"}, "notes_on_the_results": {"notes": ["Within 1.5 eV of the Fermi level the density of states, per eV and atom and averaged over about 0.1 eV, is highest (0.71) at +0.60 eV. Within 1.5 eV of the Fermi level it is lowest (0.33) at −1.05 eV."]}, "run_times": {"this_property": ["Our DFT code, r²SCAN single point with density of states (10 atoms, 256 k-points, 1,575-point k-mesh for the density of states): 17 s on 16 vCPUs (AMD EPYC)."]}}